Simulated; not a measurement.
{"formula": "FrNaPbF6", "space_group": "P312", "property": "effective masses", "method": {"name": "r²SCAN without spin–orbit coupling or phonons, as the bare bands' conductivity masses, averaged over each edge's carriers at 300 K", "program": "The DFT code and BoltzTraP2 26.3.1"}, "notes": ["A carrier's mass is the harmonic mean over directions.", "The distance to the next band is the least at one k-point, among the states within 0.1 eV of the edge.", "Spin–orbit coupling on its heavy atoms can change the masses markedly.", "Coordinates of k are in the reciprocal axes of the conventional cell.", "The remaining notes are on the crystal's structure and ground state.", "Nearly all the compounds of Fr from which the hull is built are copies of like elements' compounds, so a missing competing phase is likelier than usual.", "The gap of a halide in r²SCAN is typically 25 to 35% too narrow, by our tests.", "With spin–orbit coupling a gap in r²SCAN is usually too narrow, so it needn't be nearer the real one than the gap without."], "caution": "Some of these results are doubtful; see the notes after them.", "structure": {"cell": {"a": 5.938, "c": 6.505}, "sites": [["Fr", "1a", 0, 0, 0], ["Na", "1d", "1/3", "2/3", 0.5], ["Pb", "1f", "2/3", "1/3", 0.5], ["F", "6l", 0.3981, 0.0285, 0.6815]], "relaxed_in": "r²SCAN", "starting_structure": "a guess, made by putting other elements into another crystal's structure, with its cell estimated from like compounds, by learned potentials and a fit to DFT's volumes"}, "values": {"electron_mass_mₑ": 1.2, "electron_masses_by_direction_mₑ": {"in the ab plane": 1.2, "along c": 1.3}, "electron_density_of_states_mass_mₑ": 1.2, "effective_density_of_conduction_states_at_300_K_per_cm3": 3.2e+19, "conduction_bottom_at": "Γ", "distance_to_the_next_conduction_band_eV": 4.09, "hole_mass_mₑ": 5.0, "hole_masses_by_direction_mₑ": {"in the ab plane": 6.9, "along c": 3.2}, "hole_density_of_states_mass_mₑ": 11, "effective_density_of_valence_states_at_300_K_per_cm3": 9.4e+20, "valence_top_at": "near k = (0.32, 0.32, 0.32)", "distance_to_the_next_valence_band_eV": 0.01}, "ground_state": {"method": "r²SCAN", "program": "dft", "energy_above_hull_meV_per_atom": 23, "magnetic_order": "none"}, "notes_on_the_results": {"on_the_method": {"known_error": "We have no test on bands as narrow as its holes', whose masses depend strongly on the functional, and whose real carriers often hop as small polarons."}}, "run_times": {"this_property": ["r²SCAN single point with band energies, 3 runs (9 atoms, 4×4×4 k-mesh): from 15 s (bands at 1 k-point) to 31 s (bands at 46 k-points) on 4 vCPUs (Intel Xeon), summing to 69 s.", "r²SCAN single point with band energies, 3 runs (9 atoms, 4×4×4 k-mesh): from 30 s (bands at 271 k-points) to 41 s (bands at 320 k-points) on 16 vCPUs (Intel Xeon), summing to 1.7 min.", "BoltzTraP2, band interpolation and Boltzmann transport (9 atoms, 7 bands, 325 irreducible k-points): 8 s on 4 vCPUs (AMD EPYC).", "Together these used 32 vCPU-minutes."]}}